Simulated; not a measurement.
{"material": "Pm-3m Ca₃SnO(110) on Pm-3m SrTiO₃(110)", "family": "junctions of semiconductors and insulators", "design": {"substrate": "SrTiO3", "film": "Ca3SnO", "fit": 1}, "method": "One abrupt interface between two stoichiometric slabs in vacuum, at 0 K, with the film strained to the substrate. Indices are on the axes of each space group's standard setting. Each crystal was relaxed beforehand in r²SCAN+rVV10 in VASP. The learned potential PET-MAD ranked its faces and endings, and with D3 chose the arrangement, and but for magnetic metals and some other magnets set the film's thinning and inner displacements and each slab's far face, which DFT holds as they are. r²SCAN+rVV10 in our DFT code (PAW, 480 eV, dipole correction) relaxed up to 6 Å on each side of the interface, and the same atoms of each slab alone, for up to three pairs of endings. The values are those of the pair with the highest work of separation less the cost of its two cuts, which is the potential's less what the bare slabs gain in DFT. Band edges are those of the unstrained bulk crystals in HSE06, plus any spin–orbit shift from r²SCAN in VASP, lined up by the atoms' potentials in each slab's middle, and followed to the interface along any field there.", "check_against_measurements": {"summary": "The valence offsets were compared with published measurements on 103 pairs, whatever face was measured, and the conduction offsets on 40, many of them derived from measured gaps. They were 0.91 and 0.93 eV off (root mean square). Half of the valence offsets were within 0.38 eV, but 19 missed by over 1 eV, and the worst by 3.9 eV. Sorted afterwards, those with a face that is said to be made neutral by a partly filled plane, or with a warning of a field, did no better than predicting no change, and those with a gap of over 6 eV were about 1.2 eV off. The work and the dipole are unchecked. About a fifth of the library was added after this comparison: most of its magnets, ordered alloys and semimetals, every crystal of over 24 atoms, and those with Pr, Nd or a noble gas.", "properties": {"valence offset": {"bar": "missed, with a mean error in a change of 0.92 eV, against a bar of 0.35 and 1.76 for predicting no change", "least_change_taken_as_resolved": "0.95 eV"}, "conduction offset": {"bar": "missed, with a mean error in a change of 0.70 eV, against a bar of 0.35 and 1.42 for predicting no change", "least_change_taken_as_resolved": "0.95 eV"}}}, "warnings": ["Nothing tests how far the two crystals would react in time, or whether this interface could be grown. Other faces, endings or oxygen contents can give very different values."], "caution": "Some of these results are doubtful; see the notes after them.", "substrate": {"formula": "SrTiO3", "space_group": "Pm-3m", "lattice_lengths_A": [3.902, 3.902, 3.902], "face": "(110)", "cells_in_the_ending": 1, "outer_planes_before_relaxing": "O, SrTiO at 1.4 Å, O₂ at 2.8 Å (the cut goes through a plane of O₂, and leaves it partly filled, with O)", "on_the_relaxed_bare_face": "each element's outermost atom lies at a depth of 0.0 Å for O, 1.0 Å for Ti and 1.0 Å for Sr", "hse06_gap_eV": 3.34, "r2scan_rvv10_gap_without_spin_orbit_coupling_eV": 2.27, "spin_orbit_coupling_included": true, "bare_ionisation_energy_eV": 7.16, "bare_electron_affinity_eV": 3.83}, "film": {"formula": "Ca3SnO", "space_group": "Pm-3m", "lattice_lengths_A": [4.809, 4.809, 4.809], "face": "(110)", "cells_in_the_ending": 1, "outer_planes_before_relaxing": "Ca, CaSnO at 1.7 Å (the cut goes through a plane of Ca₂, and leaves it partly filled, with Ca)", "on_the_relaxed_bare_face": "each element's outermost atom lies at a depth of 0.0 Å for Ca, 1.4 Å for O and 1.4 Å for Sn", "note": "The lattice lengths are the unstrained crystal's, and the bare levels the strained film's.", "hse06_gap_eV": 0.24, "r2scan_rvv10_gap_without_spin_orbit_coupling_eV": 0.12, "spin_orbit_coupling_included": true, "bare_ionisation_energy_eV": 1.81, "bare_electron_affinity_eV": 1.57}, "fit": "2 cells of Ca₃SnO(110) on 3 of SrTiO₃(110), with [1-10] along [1-11], in 64.6 Å² and 175 atoms; the film is strained by −0.6% and −0.6% in the plane and +0.4% along its normal", "values": {"valence_offset_eV": 3.83, "conduction_offset_eV": 0.74, "work_of_separation_J_per_m2": 1.09, "shortest_distance_across_A": 2.27, "interface_dipole_eV": -1.52, "alignment": "a broken gap (type III), with the lower conduction edge in SrTiO₃ and the higher valence edge in Ca₃SnO"}, "standard_errors": {"valence_offset_eV": 0.2, "conduction_offset_eV": 0.2, "interface_dipole_eV": 0.2}, "definitions": {"valence_offset_eV": "The film's valence edge less the substrate's.", "conduction_offset_eV": "The film's conduction edge less the substrate's.", "work_of_separation_J_per_m2": "The energy to part the interface into two relaxed slabs, with the film still strained.", "shortest_distance_across_A": "The shortest distance between an atom of the substrate and one of the film.", "interface_dipole_eV": "How far joining raises the film's levels against the substrate's, from where a common vacuum level puts them.", "standard_errors": "Rough allowances for tied endings, a field in a slab, charge in r²SCAN's bands or a semimetal's gap on the k-mesh. They aren't statistical, and leave out the method's own error."}, "search": ["the learned potential PET-MAD, with D3's dispersion, relaxed 32 placings, and has a work of separation of 1.18 J/m² for this one", "SrTiO₃ ends, before relaxing and in one cell of its face, in O, SrTiO at 1.4 Å, O₂ at 2.8 Å (the cut goes through a plane of O₂, and leaves it partly filled, with O)", "Ca₃SnO ends, before relaxing and in one cell of its face, in Ca, CaSnO at 1.7 Å (the cut goes through a plane of Ca₂, and leaves it partly filled, with Ca)"], "other_endings": [], "bonding": "shortest distance across 2.27 Å (Ca–O, the film's atom first); contacts within 1.17 times their covalent radii and 0.7 Å of both atoms' shortest: Ca–O 10.8 per nm² at 2.27–2.68 Å", "structure": {"cell_A": [[3.902, 5.518, 0.0], [-7.804, 5.518, 0.0], [0.0, 0.0, 57.6]], "symbols": "O Sr Ti O O O Sr Ti O O O Sr Ti O O O Sr Ti O O O Sr Ti O O O Sr Ti O O O Sr Ti O O O Sr Ti O O O Sr Ti O O O Sr Ti O O O Sr Ti O O O Sr Ti O O O Sr Ti O O O Sr Ti O O O Sr Ti O O O Sr Ti O O O Sr Ti O O O Sr Ti O O O Sr Ti O O O Sr Ti O O O Sr Ti O O Ca Ca Sn O Ca Ca Ca Sn O Ca Ca Ca Sn O Ca Ca Ca Sn O Ca Ca Ca Sn O Ca Ca Ca Sn O Ca Ca Ca Sn O Ca Ca Ca Sn O Ca Ca Ca Sn O Ca Ca Ca Sn O Ca Ca Ca Sn O Ca Ca Ca Sn O Ca Ca Ca Sn O Ca Ca Ca Sn O Ca", "substrate_atoms": 105, "positions_from_the_learned_potential_A": [[-5.85, 4.44, 7.03], [-3.9, 5.59, 8.12], [-1.95, 8.55, 8.06], [-3.9, 8.12, 7.94], [-1.95, 6.72, 9.35], [-1.95, 9.48, 9.61], [-3.9, 8.31, 10.89], [-1.95, 5.58, 10.84], [-3.9, 5.5, 10.85], [-5.85, 4.14, 12.23], [-1.95, 6.9, 12.23], [-3.9, 5.52, 13.61], [-1.95, 8.28, 13.61], [-3.9, 8.28, 13.61], [-1.95, 6.9, 14.99], [-5.85, 4.14, 14.99], [-3.9, 8.28, 16.37], [-1.95, 5.52, 16.37], [-3.9, 5.52, 16.37], [-5.85, 4.14, 17.75], [-1.95, 6.9, 17.75], [-3.9, 5.52, 19.13], [-1.95, 8.28, 19.13], [-3.9, 8.28, 19.13], [-1.98, 6.93, 20.63], [-5.85, 4.17, 20.52], [-3.92, 8.28, 21.81], [-1.96, 5.53, 21.89], [-3.9, 5.41, 22.0], [-2.1, 9.47, 23.19], [-2.07, 6.68, 23.52], [-3.87, 5.51, 24.72], [-1.86, 8.33, 24.56], [-3.94, 8.13, 25.06], [-5.61, 4.07, 25.92], [1.95, 4.44, 7.03], [0.0, 0.07, 8.12], [1.95, 3.03, 8.06], [0.0, 2.6, 7.94], [-5.85, 6.72, 9.35], [1.95, 3.96, 9.61], [0.0, 2.79, 10.89], [-5.85, 5.58, 10.84], [-3.9, 11.02, 10.85], [1.95, 4.14, 12.23], [-5.85, 6.9, 12.23], [0.0, 0.0, 13.61], [1.95, 2.76, 13.61], [0.0, 2.76, 13.61], [-5.85, 6.9, 14.99], [1.95, 4.14, 14.99], [0.0, 2.76, 16.37], [-5.85, 5.52, 16.37], [0.0, 0.0, 16.37], [1.95, 4.14, 17.75], [-5.85, 6.9, 17.75], [0.0, 0.0, 19.13], [1.95, 2.76, 19.13], [0.0, 2.76, 19.13], [-5.82, 6.94, 20.63], [1.93, 4.18, 20.51], [0.03, 2.76, 21.78], [-5.85, 5.54, 21.92], [-3.9, 11.03, 21.93], [1.94, 3.89, 23.18], [-5.84, 6.67, 23.54], [-3.88, 10.97, 24.55], [1.95, 2.91, 24.73], [-0.02, 2.45, 25.08], [1.78, 4.33, 25.79], [-1.95, 4.44, 7.03], [0.0, 5.59, 8.12], [-1.95, 3.03, 8.06], [0.0, 8.12, 7.94], [1.95, 6.72, 9.35], [-1.95, 3.96, 9.61], [-3.9, 2.79, 10.89], [1.95, 5.58, 10.84], [0.0, 5.5, 10.85], [-1.95, 4.14, 12.23], [-1.95, 1.38, 12.23], [0.0, 5.52, 13.61], [-1.95, 2.76, 13.61], [-3.9, 2.76, 13.61], [-1.95, 1.38, 14.99], [-1.95, 4.14, 14.99], [-3.9, 2.76, 16.37], [1.95, 5.52, 16.37], [0.0, 5.52, 16.37], [-1.95, 4.14, 17.75], [-1.95, 1.38, 17.75], [0.0, 5.52, 19.13], [-1.95, 2.76, 19.13], [-3.9, 2.76, 19.13], [-1.94, 1.42, 20.62], [-1.94, 4.16, 20.54], [-3.91, 2.79, 21.78], [1.95, 5.53, 21.87], [0.01, 5.56, 21.96], [-1.76, 3.98, 23.25], [2.02, 6.63, 23.52], [-0.01, 5.56, 24.54], [-1.93, 2.77, 24.56], [-0.0, 8.06, 24.41], [-2.25, 3.8, 26.02], [-0.5, 3.68, 50.57], [0.23, 0.56, 49.26], [2.2, 3.35, 49.15], [-1.55, 2.18, 49.21], [1.22, 6.1, 47.7], [-0.73, 3.34, 47.37], [2.25, 3.43, 45.8], [0.27, 0.61, 45.78], [0.29, 4.78, 45.77], [-0.69, 3.4, 44.11], [1.26, 6.16, 44.11], [0.29, 0.64, 42.4], [2.24, 3.4, 42.4], [-1.66, 2.02, 42.4], [1.26, 6.16, 40.69], [-0.69, 3.4, 40.69], [2.24, 3.4, 38.99], [0.29, 0.64, 38.99], [0.29, 4.78, 38.99], [-0.69, 3.4, 37.28], [1.26, 6.16, 37.28], [0.29, 0.64, 35.57], [2.24, 3.4, 35.57], [-1.66, 2.02, 35.57], [1.26, 6.16, 33.86], [-0.69, 3.4, 33.86], [2.22, 3.42, 32.16], [0.29, 0.64, 32.25], [0.23, 4.79, 32.24], [-0.84, 3.52, 30.47], [1.14, 6.37, 30.08], [0.32, 0.63, 29.02], [2.16, 3.37, 29.11], [-1.38, 2.11, 28.78], [-0.34, 3.48, 27.25], [-4.4, 6.44, 50.57], [-3.67, 3.32, 49.26], [-1.7, 6.11, 49.15], [-5.46, 4.94, 49.21], [-2.68, 8.86, 47.7], [-4.64, 6.1, 47.37], [-1.65, 6.18, 45.8], [-3.64, 3.37, 45.78], [-3.62, 7.54, 45.77], [-4.59, 6.16, 44.11], [-2.64, 8.92, 44.11], [-3.62, 3.4, 42.4], [-1.66, 6.16, 42.4], [-5.57, 4.78, 42.4], [-2.64, 8.92, 40.69], [-4.59, 6.16, 40.69], [-1.66, 6.16, 38.99], [-3.62, 3.4, 38.99], [-3.62, 7.54, 38.99], [-4.59, 6.16, 37.28], [-2.64, 8.92, 37.28], [-3.62, 3.4, 35.57], [-1.66, 6.16, 35.57], [-5.57, 4.78, 35.57], [-2.64, 8.92, 33.86], [-4.59, 6.16, 33.86], [-1.65, 6.17, 32.23], [-3.61, 3.4, 32.23], [-3.58, 7.5, 32.23], [-4.47, 6.02, 30.27], [-2.51, 8.81, 30.51], [-3.91, 3.64, 27.77], [-1.67, 6.22, 28.45], [-5.76, 4.64, 28.85], [-3.26, 8.69, 27.3]], "relaxed_positions_A": [[-5.85, 4.44, 7.03], [-3.9, 5.59, 8.12], [-1.95, 8.55, 8.06], [-3.9, 8.12, 7.94], [-1.95, 6.72, 9.35], [-1.95, 9.48, 9.61], [-3.9, 8.31, 10.89], [-1.95, 5.58, 10.84], [-3.9, 5.5, 10.85], [-5.85, 4.14, 12.23], [-1.95, 6.9, 12.23], [-3.9, 5.52, 13.61], [-1.95, 8.28, 13.61], [-3.9, 8.28, 13.61], [-1.95, 6.9, 14.99], [-5.85, 4.14, 14.99], [-3.9, 8.28, 16.37], [-1.95, 5.52, 16.37], [-3.9, 5.52, 16.37], [-5.85, 4.14, 17.75], [-1.95, 6.9, 17.75], [-3.9, 5.52, 19.13], [-1.95, 8.28, 19.13], [-3.9, 8.28, 19.13], [-1.98, 6.94, 20.63], [-5.85, 4.17, 20.52], [-3.92, 8.27, 21.81], [-1.96, 5.53, 21.88], [-3.91, 5.42, 21.99], [-2.1, 9.46, 23.2], [-2.08, 6.65, 23.54], [-3.91, 5.48, 24.69], [-1.88, 8.31, 24.55], [-3.94, 8.12, 25.05], [-5.6, 4.0, 25.96], [1.95, 4.44, 7.03], [0.0, 0.07, 8.12], [1.95, 3.03, 8.06], [0.0, 2.6, 7.94], [-5.85, 6.72, 9.35], [1.95, 3.96, 9.61], [0.0, 2.79, 10.89], [-5.85, 5.58, 10.84], [-3.9, 11.02, 10.85], [1.95, 4.14, 12.23], [-5.85, 6.9, 12.23], [0.0, 0.0, 13.61], [1.95, 2.76, 13.61], [0.0, 2.76, 13.61], [-5.85, 6.9, 14.99], [1.95, 4.14, 14.99], [0.0, 2.76, 16.37], [-5.85, 5.52, 16.37], [0.0, 0.0, 16.37], [1.95, 4.14, 17.75], [-5.85, 6.9, 17.75], [0.0, 0.0, 19.13], [1.95, 2.76, 19.13], [0.0, 2.76, 19.13], [-5.83, 6.94, 20.63], [1.93, 4.18, 20.5], [0.03, 2.74, 21.79], [-5.85, 5.54, 21.91], [-3.91, 11.03, 21.92], [1.94, 3.87, 23.18], [-5.85, 6.66, 23.54], [-3.89, 10.96, 24.56], [1.94, 2.89, 24.73], [-0.03, 2.45, 25.06], [1.76, 4.33, 25.78], [-1.95, 4.44, 7.03], [0.0, 5.59, 8.12], [-1.95, 3.03, 8.06], [0.0, 8.12, 7.94], [1.95, 6.72, 9.35], [-1.95, 3.96, 9.61], [-3.9, 2.79, 10.89], [1.95, 5.58, 10.84], [0.0, 5.5, 10.85], [-1.95, 4.14, 12.23], [-1.95, 1.38, 12.23], [0.0, 5.52, 13.61], [-1.95, 2.76, 13.61], [-3.9, 2.76, 13.61], [-1.95, 1.38, 14.99], [-1.95, 4.14, 14.99], [-3.9, 2.76, 16.37], [1.95, 5.52, 16.37], [0.0, 5.52, 16.37], [-1.95, 4.14, 17.75], [-1.95, 1.38, 17.75], [0.0, 5.52, 19.13], [-1.95, 2.76, 19.13], [-3.9, 2.76, 19.13], [-1.95, 1.43, 20.62], [-1.94, 4.17, 20.53], [-3.91, 2.78, 21.78], [1.95, 5.52, 21.87], [-0.0, 5.58, 21.96], [-1.77, 3.96, 23.25], [2.02, 6.61, 23.54], [-0.01, 5.54, 24.51], [-1.94, 2.76, 24.56], [-0.01, 8.06, 24.38], [-2.27, 3.77, 26.04], [-0.46, 3.68, 50.56], [0.26, 0.57, 49.25], [2.23, 3.35, 49.15], [-1.52, 2.19, 49.2], [1.25, 6.1, 47.69], [-0.7, 3.34, 47.37], [2.29, 3.43, 45.8], [0.3, 0.62, 45.78], [0.32, 4.78, 45.77], [-0.66, 3.4, 44.1], [1.29, 6.16, 44.1], [0.32, 0.64, 42.39], [2.27, 3.4, 42.39], [-1.63, 2.02, 42.39], [1.29, 6.16, 40.69], [-0.66, 3.4, 40.69], [2.27, 3.4, 38.98], [0.32, 0.64, 38.98], [0.32, 4.78, 38.98], [-0.66, 3.4, 37.27], [1.29, 6.16, 37.27], [0.32, 0.64, 35.57], [2.27, 3.4, 35.57], [-1.63, 2.02, 35.57], [1.29, 6.16, 33.86], [-0.66, 3.4, 33.86], [2.25, 3.42, 32.18], [0.32, 0.64, 32.23], [0.27, 4.79, 32.24], [-0.79, 3.48, 30.48], [1.2, 6.34, 30.08], [0.38, 0.62, 28.93], [2.18, 3.34, 29.13], [-1.34, 2.1, 28.79], [-0.32, 3.5, 27.24], [-4.37, 6.44, 50.56], [-3.64, 3.32, 49.25], [-1.67, 6.11, 49.15], [-5.42, 4.95, 49.2], [-2.65, 8.86, 47.69], [-4.6, 6.1, 47.37], [-1.62, 6.19, 45.8], [-3.6, 3.37, 45.78], [-3.59, 7.54, 45.77], [-4.56, 6.16, 44.1], [-2.61, 8.92, 44.1], [-3.58, 3.4, 42.39], [-1.63, 6.16, 42.39], [-5.53, 4.78, 42.39], [-2.61, 8.92, 40.69], [-4.56, 6.16, 40.69], [-1.63, 6.16, 38.98], [-3.58, 3.4, 38.98], [-3.58, 7.54, 38.98], [-4.56, 6.16, 37.27], [-2.61, 8.92, 37.27], [-3.58, 3.4, 35.57], [-1.63, 6.16, 35.57], [-5.53, 4.78, 35.57], [-2.61, 8.92, 33.86], [-4.56, 6.16, 33.86], [-1.61, 6.16, 32.21], [-3.58, 3.4, 32.24], [-3.55, 7.51, 32.23], [-4.46, 6.02, 30.29], [-2.49, 8.84, 30.52], [-3.9, 3.64, 27.78], [-1.65, 6.2, 28.55], [-5.7, 4.64, 28.89], [-3.26, 8.57, 27.3]], "largest_force_eV_per_A": 0.06}, "notes_on_the_results": {"warnings": ["The slab of SrTiO₃ carries a field, by which its levels are put 0.32 eV lower at the interface than in its middle. The values are less sure for that.", "SrTiO₃'s bare levels, and so the dipole, are those of its partly filled plane, and may be far from a real surface's. So may the line-up, where the crystals hardly bond.", "The slab of Ca₃SnO carries a field, by which its levels are put 0.14 eV higher at the interface than in its middle. The values are less sure for that.", "Ca₃SnO's bare levels, and so the dipole, are those of its partly filled plane, and may be far from a real surface's. So may the line-up, where the crystals hardly bond.", "r²SCAN all but closes Ca₃SnO's gap, so its edges are less sure.", "In r²SCAN's narrower gaps the two crystals' bands overlap, so charge that passes between them may make the offsets too small.", "The joined cell has rearranged, moving an atom of Ca in Ca₃SnO by 2.7 Å, and another search could end elsewhere.", "The crystals have begun to react or mix, and the values include that. These atoms have lost at least half of their shortest bonds to their own crystal, and are bonded to the other: 1 Ca of Ca₃SnO (from O to O)."]}, "run_times": ["structure search with the learned potential PET-MAD and D3 (175 atoms): 419 s on 16 vCPUs (AMD EPYC).", "r²SCAN+rVV10 potentials and edges of a bulk crystal in our DFT code, 2 runs (5 atoms): 4 s each on 16 vCPUs (AMD EPYC).", "HSE06 band edges of a bulk crystal in our DFT code, 2 runs (5 atoms): 5 to 8 s each on 16 vCPUs (AMD EPYC, Intel Xeon).", "r²SCAN+rVV10 relaxation of a slab in our DFT code, 3 runs (70 to 175 atoms): 82 to 1,407 s each on 16 vCPUs (AMD EPYC, Intel Xeon).", "r²SCAN+rVV10 single point of a slab in our DFT code, 3 runs (70 to 175 atoms): 55 to 296 s each on 16 vCPUs (AMD EPYC, Intel Xeon)."]}